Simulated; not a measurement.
{"film": "amorphous In₂O₃", "defect": "one H in an oxygen vacancy", "series": "Single H atoms in oxygen vacancies in amorphous In₂O₃, from site to site", "method": "Plane-wave PAW DFT in our DFT code, at the one k-point (¼, ¼, ¼) and at the film's own fixed lattice. r²SCAN found the structures, with the middle of a smooth cutoff at 330 eV in the searches and then at 540 eV. HSE06, DD-PBE0 and HISS are single points at those structures, at 510 eV. DD-PBE0 has 1/ε∞ = 0.243 of exact exchange, by the film's calculated ε∞, and HISS is a double range-separated hybrid. An even number of electrons was relaxed without spin, and then tested for a lower magnetic state in r²SCAN, but in the hybrids only at saddles with a narrow gap. \"HSE06, relaxed\" is no single point, but has each structure converged again in HSE06. At each charge DFT relaxed starting structures about the site, and for a full shell that stayed there a learned potential proposed more. The lowest form at the site was taken, which needn't be the lowest in the cell. Where hops were searched, it then settled, step by step, into any lower minimum that it reaches with its electrons kept, either over less than 0.2 eV or, if that minimum is no hop away, by a way no higher than its lowest hop. Values are for the settled form unless they say otherwise. Only forms with the H on metal were searched, and a hydroxyl beside trapped electrons may lie lower. Further electrons count as the defect's if a metal within 4.2 Å of the H has a good share of them, so their trap may be a new bond beside it. Some starts at −1 moved metals or an O by 1 to 3 Å to make room for one, and how fast such a form arises is unknown. The learned potential followed up only the first round of those starts, and only where that gave a new or lower form. A hop moves an O or H by over 1.5 Å to another site, or changes what an H is bonded to. It keeps any trapped electrons at every minimum and saddle on its way, and in r²SCAN has a barrier back of at least 0.15 eV. Its barrier is r²SCAN's highest saddle over the start, with no zero-point energy or correction for images. Where it has several, those within 0.1 eV of that one were tested too, and some lower ones, as where its prefactor is large. Its rate adds the waiting time over any of them that lengthens the wait by a quarter or more in some method. An untested one may still be the slowest. A rate is along that one way, and counts no time in any minimum but the start. A hop's end may fall further. A single hop may be undone, so these aren't the activation energies of diffusion. Climbing-image nudged elastic bands (NEBs) ran towards the likeliest neighbouring minima. A saddle was sought at each hump, and any that converged was relaxed down both sides, until saddles, or NEBs with no hump, joined the two ends, or a few rounds had run. The lowest hops found are given, with each sort of end in turn. Rates are from harmonic transition-state theory with quantum modes and no thermal expansion, times Skodje and Truhlar's tunnelling factor for a parabolic barrier. A prefactor is one saddle's rate divided by exp(−barrier/kT), so it includes the zero-point energy, which the barrier leaves out. Every method's rate has r²SCAN's prefactor, in which any other mode within 15 cm⁻¹ of zero counts as 15. The modes are the whole cell's, at the lower cutoff. Structures and charges are r²SCAN's. In, Ga and Zn count as bonded to O within 2.65, 2.35 and 2.5 Å, and to H within 2.45, 2.2 and 2.25. A bond to O is broken or made if it passes that by 0.15 Å on both sides. Coordinates are in Å from the O, the vacant site, the H or the middle of two H.", "film's_making": "The film is modelled by 7 cubic, periodic and stoichiometric cells of 180 atoms, with no surface and no hydrogen of their own. A learned potential cooled each from a melt, at 30 K/ps from 1,900 to 700 K, at no pressure. Most compositions were cooled more slowly, but those like this one then tend to crystallise. 5 more of this film's cells were dropped for beginning to crystallise. r²SCAN relaxed the cells to zero pressure, though a cube keeps a shear stress of about 1 GPa, and aged them: it put a vacancy (neutral, and +2) or a proton at each O, or a hydride beside each metal atom, relaxed, undid that and relaxed again, and kept any form that was over 0.04 eV lower with no O–O or metal–metal bond. A wider search can still find lower ones. A sputtered or ALD film isn't made so, and its structure may differ.", "known_errors": "At 34 sites r²SCAN's search was repeated with twice the effort and another seed. Of their 50 lowest barriers, 37 stayed within 0.05 eV. The rest moved by a median of 24%, and three several-fold, mostly as the defect began in another form. At the full cutoff and with opposite finite differences, 12 hops' r²SCAN prefactors moved by 0.08 of a decade (root mean square; 20%), but the harmonic approximation itself wasn't tested. Converged again in cells eight times as large, in r²SCAN at the lower cutoff, 61 barriers moved by 0.10 eV (root mean square; 12% of their mean), and most where the defect rearranges the film widely. Nine more had saddles whose filled level lay over r²SCAN's conduction edge or within 0.3 eV of it, and at least four of those ionised. Even with their electrons kept at the defect, the nine fell by 25% on average (17% in HSE06 at those structures), and two by over 75%. At the same structures, 31 r²SCAN barriers differed in VASP by 0.05 eV (root mean square; 6%). Against the RPA at the same structures, 36 barriers of defects with H were on average 12% lower in r²SCAN, and 7 to 8% in HSE06 and DD-PBE0, while HISS's scattered by 12%. For 24 of bare vacancies, the root mean square difference was 5% in HSE06 and DD-PBE0, 10% in r²SCAN and 14% in HISS.", "lab_check": "We found no measured barrier or rate that is known to be this defect's, so these values are unchecked. Models of films' anneals and transistors' drift that were built on like calculations have missed their tests against measurements.", "cell": {"atoms": "In72 O108", "side_Å": 13.46, "film's_density_g/cm³": 6.77}, "site": "cell 1, site 115 (In3), an O that was chosen at random, apart from its cell's others", "charges": [{"charge": "+1", "start": {"vacant_O_site_in_the_perfect_film": {"its_metals_(and_how_many_O_each_has)": "In at 2.04 Å (5 O), In at 2.05 Å (5 O), In at 2.10 Å (5 O)", "Bader_charge_e": -1.26, "electron's_potential_energy_over_the_mean_at_O_eV": -0.1}, "hydrogen_is": "H on metal", "hydrogen": [{"nearest_O_Å": 2.658, "its_metals": "In at 1.85 Å (5 O), In at 1.89 Å (4 O)", "Bader_charge_e": -0.44}]}, "search": "98 relaxations at neighbouring places, 43 NEBs and 53 saddles", "hops": [{"hop": "from H on metal to a hydroxyl", "saddles_on_the_way": 3, "H_moves_Å": [1.48], "film's_change": {"furthest_move": "In by 1.09 Å", "move_over_0.5_Å": "2 In and 3 O", "bonds_broken": "9 In–O", "bonds_made": "7 In–O"}, "saddle": {"its_unstable_mode_moves_most": "H", "hydrogen": [{"nearest_O_Å": 1.564, "its_metals": "In at 1.96 Å (4 O), In at 2.07 Å (4 O)", "Bader_charge_e": -0.15}], "atoms_within_3.5_Å_of_the_moving_H_xyz": "H 0.00 0.00 0.00; O 0.97 -0.66 1.04; In 0.04 1.78 -0.83; In -1.65 -0.89 -0.87; In 0.64 0.97 2.30; O 1.42 -1.64 -1.66; O 2.17 1.41 -1.20; O 1.10 2.51 0.99; O -2.06 -1.86 1.07; In 2.88 -0.64 -0.40; In -0.27 -2.10 2.18; O -1.03 -0.54 -2.93; O -3.18 0.44 -0.23; O -1.31 1.79 2.40", "imaginary_wavenumber_cm⁻¹": 991}, "end": {"hydrogen_is": "a hydroxyl", "hydrogen": [{"nearest_O_Å": 0.974, "next_O_Å": 2.24, "between_those_O_Å": 2.92, "nearest_O's_metals": "In at 2.15 Å (5 O), In at 2.29 Å (6 O), In at 2.63 Å (6 O)", "Bader_charge_e": 0.53}], "trapped_electrons": {"of_the_highest_filled_level": "In with 4 O has 19% (and gains 0.63 e), In with 4 O has 12% (and gains 0.45 e)", "closest_of_those_metals": "In–In at 2.97 Å, against 3.40 in the perfect film"}}, "end_over_the_start_eV": {"r²SCAN": -0.34, "HSE06": -0.33, "DD-PBE0": -0.34, "HISS": -0.11, "HSE06, relaxed": -0.36}, "barrier_eV": {"r²SCAN": 0.78, "HSE06": 0.88, "DD-PBE0": 0.87, "HISS": 1.09, "HSE06, relaxed": 0.86}, "barrier's_range_across_methods": {"eV": 0.31, "percent_of_their_mean": 35}, "zero-point_change_eV": -0.1, "rates": {"100 °C": {"prefactor_THz": 2600.0, "log10_of_the_rate_per_second": {"r²SCAN": 4.9, "HSE06": 3.6, "DD-PBE0": 3.6, "HISS": 0.8, "HSE06, relaxed": 3.8}, "range_in_decades": 4.2, "H's_rate_over_D's": 2.7}, "250 °C": {"prefactor_THz": 1100.0, "log10_of_the_rate_per_second": {"r²SCAN": 7.6, "HSE06": 6.6, "DD-PBE0": 6.6, "HISS": 4.6, "HSE06, relaxed": 6.7}, "range_in_decades": 3.0, "H's_rate_over_D's": 2.0}, "400 °C": {"prefactor_THz": 800.0, "log10_of_the_rate_per_second": {"r²SCAN": 9.1, "HSE06": 8.3, "DD-PBE0": 8.4, "HISS": 6.8, "HSE06, relaxed": 8.4}, "range_in_decades": 2.3, "H's_rate_over_D's": 1.7}}}, {"hop": "H moves among the metals", "saddles_on_the_way": 6, "at_the_highest": "a rearrangement on the way", "H_moves_Å": [1.88], "film's_change": {"furthest_move": "O by 1.91 Å", "move_over_0.5_Å": "13 O and 5 In", "bonds_broken": "15 In–O", "bonds_made": "15 In–O"}, "saddle": {"its_unstable_mode_moves_most": "O", "hydrogen": [{"nearest_O_Å": 2.733, "its_metals": "In at 1.79 Å (3 O), In at 1.87 Å (4 O)", "Bader_charge_e": -0.4}], "moving_O's_metals": "In at 2.10 Å (5 O), In at 2.12 Å (5 O)", "atoms_within_3.5_Å_of_the_moving_O_xyz": "O 0.00 0.00 0.00; In -0.81 1.93 -0.08; In 2.07 -0.48 -0.09; In -1.05 -0.41 -2.41; O -2.37 0.85 -1.24; H 0.59 1.12 2.56; In -0.61 -0.15 2.93; O -1.03 -2.51 -1.54; In -1.30 -2.81 0.46; O -0.04 2.53 -1.86; O 2.45 -0.78 1.90; O -1.26 -1.95 2.27; O 2.89 1.37 -0.63; O 2.16 -2.45 -0.86; O 0.82 -1.02 -3.12", "imaginary_wavenumber_cm⁻¹": 99}, "end": {"hydrogen_is": "H on metal", "hydrogen": [{"nearest_O_Å": 2.598, "its_metals": "In at 1.87 Å (4 O), In at 1.99 Å (5 O), In at 2.25 Å (5 O)", "Bader_charge_e": -0.46}]}, "end_over_the_start_eV": {"r²SCAN": 0.56, "HSE06": 0.74, "DD-PBE0": 0.73, "HISS": 0.85, "HSE06, relaxed": 0.74}, "barrier_eV": {"r²SCAN": 0.88, "HSE06": 1.04, "DD-PBE0": 1.04, "HISS": 1.17, "HSE06, relaxed": 1.03}, "barrier's_range_across_methods": {"eV": 0.29, "percent_of_their_mean": 28}, "zero-point_change_eV": -0.08, "other_saddles_that_slow_it": [{"over_r²SCAN's_highest_eV": {"r²SCAN": -0.28, "HSE06": -0.25, "DD-PBE0": -0.25, "HISS": -0.21}, "imaginary_wavenumber_cm⁻¹": 55, "zero-point_change_eV": -0.07, "prefactor_THz": {"100 °C": 50.0, "250 °C": 36.0, "400 °C": 31.0}}, {"over_r²SCAN's_highest_eV": {"r²SCAN": -0.29, "HSE06": -0.27, "DD-PBE0": -0.27, "HISS": -0.28}, "imaginary_wavenumber_cm⁻¹": 56, "zero-point_change_eV": -0.08, "prefactor_THz": {"100 °C": 66.0, "250 °C": 46.0, "400 °C": 39.0}}], "rates": {"100 °C": {"prefactor_THz": 1300.0, "log10_of_the_rate_per_second": {"r²SCAN": 3.2, "HSE06": 1.0, "DD-PBE0": 1.1, "HISS": -0.8, "HSE06, relaxed": 1.3}, "range_in_decades": 4.0, "H's_rate_over_D's": 1.1}, "250 °C": {"prefactor_THz": 1100.0, "log10_of_the_rate_per_second": {"r²SCAN": 6.5, "HSE06": 4.9, "DD-PBE0": 5.0, "HISS": 3.6, "HSE06, relaxed": 5.1}, "range_in_decades": 2.9, "H's_rate_over_D's": 1.0}, "400 °C": {"prefactor_THz": 970.0, "log10_of_the_rate_per_second": {"r²SCAN": 8.2, "HSE06": 6.9, "DD-PBE0": 7.0, "HISS": 5.9, "HSE06, relaxed": 7.1}, "range_in_decades": 2.3, "H's_rate_over_D's": 1.0}}, "notes": ["Its rates, and H's over D's (in r²SCAN), count the other saddles given too, while the barrier and the prefactor beside them are those of r²SCAN's highest alone. A height over it is from single points at both saddles, as the search left them, with spin tested only at a narrow gap. Relaxed HSE06 takes HSE06's."]}, {"hop": "from H on metal to a hydroxyl", "saddles_on_the_way": 1, "H_moves_Å": [3.63], "film's_change": {"furthest_move": "In by 0.41 Å", "bonds_made": "1 In–O"}, "saddle": {"its_unstable_mode_moves_most": "H", "hydrogen": [{"nearest_O_Å": 1.56, "its_metals": "In at 1.96 Å (4 O), In at 2.00 Å (4 O)", "Bader_charge_e": -0.15}], "atoms_within_3.5_Å_of_the_moving_H_xyz": "H 0.00 0.00 0.00; O -1.52 -0.14 0.33; In 0.57 -1.78 -0.59; In 1.57 1.20 -0.33; In -1.23 1.63 1.58; O -0.18 -2.45 1.36; O 0.32 0.86 2.70; O 0.29 2.85 0.47; O 0.64 -1.22 -2.67; O 0.84 2.02 -2.14; In -2.07 -1.54 2.05; In -0.45 0.47 -3.26; In -3.16 0.62 -0.94", "imaginary_wavenumber_cm⁻¹": 1060}, "end": {"hydrogen_is": "a hydroxyl", "hydrogen": [{"nearest_O_Å": 0.982, "next_O_Å": 1.98, "between_those_O_Å": 2.94, "nearest_O's_metals": "In at 2.33 Å (4 O), In at 2.40 Å (6 O), In at 2.41 Å (6 O)", "Bader_charge_e": 0.59}], "trapped_electrons": {"of_the_highest_filled_level": "In with 4 O has 19% (and gains 0.56 e), In with 4 O has 17% (and gains 0.51 e)", "closest_of_those_metals": "In–In at 2.82 Å, against 3.40 in the perfect film"}}, "end_over_the_start_eV": {"r²SCAN": -0.97, "HSE06": -0.94, "DD-PBE0": -0.94, "HISS": -0.69, "HSE06, relaxed": -0.93}, "barrier_eV": {"r²SCAN": 1.03, "HSE06": 1.09, "DD-PBE0": 1.09, "HISS": 1.3, "HSE06, relaxed": 1.08}, "barrier's_range_across_methods": {"eV": 0.28, "percent_of_their_mean": 25}, "zero-point_change_eV": -0.08, "rates": {"100 °C": {"prefactor_THz": 240.0, "log10_of_the_rate_per_second": {"r²SCAN": 0.5, "HSE06": -0.3, "DD-PBE0": -0.3, "HISS": -3.2, "HSE06, relaxed": -0.2}, "range_in_decades": 3.7, "H's_rate_over_D's": 2.9}, "250 °C": {"prefactor_THz": 100.0, "log10_of_the_rate_per_second": {"r²SCAN": 4.1, "HSE06": 3.5, "DD-PBE0": 3.5, "HISS": 1.5, "HSE06, relaxed": 3.6}, "range_in_decades": 2.7, "H's_rate_over_D's": 2.0}, "400 °C": {"prefactor_THz": 74.0, "log10_of_the_rate_per_second": {"r²SCAN": 6.2, "HSE06": 5.7, "DD-PBE0": 5.7, "HISS": 4.1, "HSE06, relaxed": 5.8}, "range_in_decades": 2.1, "H's_rate_over_D's": 1.7}}}]}], "note_on_the_runs": "A run of rough relaxations has up to four, with the time of all and the steps of the longest.", "run_times": ["rough r²SCAN relaxations of a search, in our DFT code, 34 runs (180 atoms): 21 to 45 s each on one H200.", "rough r²SCAN bands, with their saddles and descents, in our DFT code, 43 runs (180 atoms): 17 to 94 s each on one H200.", "r²SCAN saddle search and single point, in our DFT code, 3 runs (180 atoms): 13 to 14 s each on one H200.", "single points in HSE06, DD-PBE0, HISS, with the search for lower states, in our DFT code, 6 runs (180 atoms): 41 to 54 s each on one H200.", "HSE06 saddle search and single point, in our DFT code, 3 runs (180 atoms): 31 to 41 s each on one H200.", "r²SCAN relaxation and single point, in our DFT code, 3 runs (180 atoms): 14 to 19 s each on one H200.", "HSE06 relaxation and single point, in our DFT code, 3 runs (180 atoms): 26 to 37 s each on one H200.", "the whole cell's rough r²SCAN force constants, by finite differences, in our DFT code, 4 runs (180 atoms): 206 to 239 s each on one H200.", "the whole cell's rough r²SCAN force constants, by finite differences, in our DFT code, 4 runs (180 atoms): 208 to 238 s each on one H100.", "single points in r²SCAN, HSE06, DD-PBE0, HISS, with the search for lower states, in our DFT code, 6 runs (180 atoms): 40 to 44 s each on one H100."]}